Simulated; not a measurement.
{"formula": "SrCrAtO6", "space_group": "P312", "property": "magnetic ground state among collinear orders", "method": {"name": "r²SCAN", "program": "dft", "known_error": "On insulators without a U in our tests, it told rightly whether a magnet has a net moment or is an antiferromagnet in 124 of 135, missed measured ordered moments by 0.4 μB on average, and gave an order to 9 of 22 that really have none."}, "notes": ["The moments are spins alone, and a site's is that within a sphere whose radius is about 0.4 of its atom's shortest bond.", "The values with spin–orbit coupling rest on a further run, with no atom moved and the spins started along c. All the others leave it out.", "Nearly all the compounds of At from which the hull is built are copies of like elements' compounds, so a missing competing phase is likelier than usual.", "Spin–orbit coupling, left out unless a result names it, is strong in At. In our r²SCAN tests it raised four astatides' formation energies by 0.2 eV per At atom, lowered KAtF₄'s by as much, and narrowed the astatides' gaps by up to 0.9 eV."], "caution": "Some of these results are doubtful; see the notes after them.", "values": {"magnetic_order": "antiferromagnetic", "kind_of_order_is_decided_in_this_method": false, "net_moment_μB_per_formula_unit": 0.0, "site_moments_μB": {"Cr": [1.76, -1.76], "O": [0.06, -0.06, 0.0]}, "with_spin_orbit": {"sizes_of_spin_moments_μB": {"Cr": 1.78}}, "without_it_on_the_same_k_points": {"sizes_of_spin_moments_μB": {"Cr": 1.76}}, "list_of_orders": [{"order": "spins opposed in 2/3 of the Cr–Cr pairs at 5.27 Å and half at 5.41 Å", "energy_meV_per_magnetic_atom": -125}, {"order": "spins opposed in 2/3 of the Cr–Cr pairs at 5.27 Å and all at 5.41 Å", "energy_meV_per_magnetic_atom": -125}, {"order": "the ground state's order (spins opposed in 2/3 of the Cr–Cr pairs at 5.27 Å and none at 5.41 Å)", "energy_meV_per_magnetic_atom": -125}, {"order": "parallel spins (2.1 μB on Cr)", "energy_meV_per_magnetic_atom": 0}]}, "structure": {"cell": {"a": 5.276, "c": 5.386}, "sites": [["Sr", "1a", 0, 0, 0], ["Cr", "1d", "1/3", "2/3", 0.5], ["At", "1f", "2/3", "1/3", 0.5], ["O", "6l", 0.3631, -0.0204, 0.7038]], "relaxed_in": "r²SCAN", "starting_structure": "a guess, made by putting other elements into another crystal's structure, with its cell estimated from like compounds, by learned potentials and a fit to DFT's volumes"}, "ground_state": {"method": "r²SCAN", "program": "dft", "energy_above_hull_meV_per_atom": 194}, "notes_on_the_results": {"notes": ["By their coarse meshes of k-points, the list's energies can be several meV off.", "The magnetic order is undecided, since the states that were compared may fill their orbitals differently. The values are for the one that ends lowest. Spins are opposed in 2/3 of the Cr–Cr pairs at 5.28 Å and in none at 5.39 Å. The spins form alternating (100) layers, 4.6 Å apart.", "This is the lowest state found from eight collinear starts. The list's distances and energies, per Cr, are from rougher runs with fewer k-points, on the structure relaxed from parallel spins. With the two compared states relaxed and with the full k-points, this state lies 167 meV per Cr below parallel spins. The order that is lowest in the list has no final run to set against this one, so the pattern of the opposed spins is in doubt. The list leaves out further states, from +2.4 up. In the list, the state at 0 is a metal.", "The starting structure's symmetry leaves electrons in a partly filled degenerate level, which this order's lower symmetry splits. Parallel spins weren't found with it split alike, so the difference between the two isn't a coupling of spins alone.", "In its magnetic order, a distortion strains the crystal by up to 0.3% and shifts atoms by up to 0.02 Å, which is averaged out in the structure that is given. Before that averaging, Cr has 6 O (4 at 1.91 and 2 at 1.95 Å).", "Without a U, the gap in r²SCAN of a compound with moments on an open d shell can be several times too narrow."]}}